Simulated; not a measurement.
{"reaction": "Al(CH3O)(CH3)2 + CH3OH → Al(CH3O)2(CH3) + CH4", "what": "Protolysis in the gas: the CH3O of CH3OH takes the place of CH3 on Al, and that leaves with its H.", "about": "One reaction of two uncharged molecules in the gas. The first is a precursor for atomic layer or chemical vapour deposition, a fragment of one or the product of its earlier exchanges, and the other a co-reactant, etchant, by-product or radical that it may meet. Such reactions run where doses overlap, and are only analogues of those on a surface. The reaction was listed by rule, so the same pair may react faster in another way, and its molecules may never have been made. Each is taken as a monomer, though some, such as BH3 and many of Al's, dimerise. Formulas show which atoms are joined, and no multiple bonds.", "method": {"program": "PySCF 2.15.1, in Gaussian basis sets with density fitting. Elements beyond Kr have scalar-relativistic core potentials, and lighter ones no relativity.", "search": "The learned potential OrbMol-v2 searched each molecule's shapes, conformers and spins. It sought the path from random guesses with the bonds half made, and by drawing the free molecules together, and followed each saddle down on both sides. Isomers of one complex are taken to interconvert freely.", "structures": "The lowest few forms of each molecule and the lowest path's saddles were relaxed in ωB97X-D3(BJ), in def2-TZVP with def2-SVP on C and H. So were that path's intermediates, and the reactants' complex and the deepest one where the potential binds them by over 34 kJ/mol, in one whole spin. That functional also gave the harmonic vibrations (by finite differences), the dipoles, the Mayer bond orders and the Hirshfeld charges, whose free atoms are spherical, spin-restricted Hartree–Fock ones.", "energies": "Single points on those structures in def2-TZVPD, with no counterpoise correction. ωB97M-V is the main method, and each molecule has the spin that is lowest in it. Open shells are unrestricted, and so is a singlet saddle, pair's complex or molecule with a partly filled d shell, where ωB97X-D3(BJ) finds that lower. Those states were tested for stability only in that functional, from which the others start. The d⁰ molecules of Cr, Ru and Os were tested too, unless a doubt says otherwise, but are taken as open shells only where all four functionals prefer that by 8 kJ/mol or more, since exact exchange favours it. Other singlet molecules are restricted and untested. r²SCAN has no exact exchange, and usually puts barriers too low. Spin–orbit coupling is left out, but for the levels of free O, OH and halogen atoms, which are from separate first-order PBE0 runs in our DFT code.", "CCSD(T)": "On restricted Hartree–Fock orbitals with a frozen core, in def2-TZVPP, plus MP2's change on going to def2-QZVPP. It isn't extrapolated to a complete basis. Transition metals' outer s and p shells, and the d shells of Ga to Br and In to I, are correlated in these valence bases with no counterpoise correction, which overbinds their saddles and complexes (by up to 26 kJ/mol, or 39%, in a few tests in MP2).", "thermal_terms": "Ideal gases at 1 bar, of rigid rotors with unscaled harmonic vibrations, each in one conformer. The entropy of modes under about 100 cm⁻¹ is damped by Grimme's formula. All the methods share these terms.", "rates": "Transition-state theory from the free reactants over each saddle, with Eckart's tunnelling. That is in series with their meeting, as hard spheres 5 Å across, and with the products' parting, by detailed balance with such a meeting (or for a single product, with its falling apart at kT/h). They're forward rates, in the limit of high pressure, with any complex in a steady state. An error of 10 kJ/mol changes one eightfold at 300 °C. The shared entropies' error can be tenfold too, and isn't in the spread."}, "known_errors": ["Against measurements on small molecules, ωB97M-V missed three of our five marks. Its reaction enthalpies are off by 7 kJ/mol on average (8%) in 27 cases with no transition metal, which passed, and by 20 (24%) in 14 with one, which missed. Its 16 rates of abstraction are off threefold on average, which passed. Its 12 other rates are off twentyfold, and their changes between like cases by 106%, which missed. The worst are its only two of transition metals: Ti(NMe2)4 with NH3 is ten million times too slow, for no known reason, and Fe(CO)4 with H2, which changes spin, 20,000 times too fast. Its 20 activation energies are off by 7 kJ/mol (42%), which missed. In that order CCSD(T), which lacks that Ti case, is off by 6%, 16%, elevenfold, eightfold and 21%. Four more cases have no calculated rate. Nearly all the rates are of silanes and germanes, and none is of Mo, W, Ru, Rh or Ir, nor of an exchange between centres, a silylation, an addition to an oxo or a transfer of O.", "In 47 random cases with a rate, most of them small, a separate search from other random starts gave one over ten times higher in 1 (2%), by 300,000 times, and over ten times lower in 2.", "DFT refines only the potential's lowest saddle for a stage, unless that fails. "], "molecules": {"Al(CH3O)(CH3)2": {"spin": "singlet", "reacting_bonds": ["Al–C 1.95 Å, order 1.07"], "charges_e": ["Al +0.62"], "dipole_D": 1.07, "symmetry_number": 1}, "CH3OH": {"spin": "singlet", "reacting_bonds": ["H–O 0.96 Å, order 0.98"], "dipole_D": 1.78, "symmetry_number": 1}, "Al(CH3O)2(CH3)": {"spin": "singlet", "reacting_bonds": ["Al–O 1.70 Å, order 1.14"], "charges_e": ["Al +0.66"], "dipole_D": 1.18, "symmetry_number": 1}, "CH4": {"spin": "singlet", "reacting_bonds": ["H–C 1.10 Å, order 1.00"], "dipole_D": 0.0, "symmetry_number": 12}}, "reaction_enthalpy_at_298_K_kJ_mol": {"ωB97M-V": -137.3, "PW6B95-D3(BJ)": -139.8, "PBE0-D3(BJ)": -131.9, "r²SCAN-D4": -141.7, "CCSD(T)": -140.2, "range": "9.8 kJ/mol, 7% of their mean size", "signs": "agree"}, "of_which_zero_point_kJ_mol": 0.8, "reaction_entropy_at_298_K_J_mol_K": -27.1, "ωB97M-V_reaction_free_energy_at_1_bar_kJ_mol": {"100 °C": -126.8, "200 °C": -123.5, "300 °C": -120.0, "400 °C": -116.3}, "paths": [{"whole_spin": "singlet", "tries": 176, "path": "The lowest found. A lower one may exist.", "stages": [{"saddle_between": "the reactants' complex and the products' complex, by descents on the potential, whose saddle is like this one", "imaginary_mode_cm-1": "1277i", "enthalpy_over_the_free_reactants_at_298_K_kJ_mol": {"ωB97M-V": -14.5, "PW6B95-D3(BJ)": -13.4, "PBE0-D3(BJ)": -22.5, "r²SCAN-D4": -33.7, "CCSD(T)": -12.6, "range": "21.1 kJ/mol, 109% of their mean size", "signs": "agree"}, "of_which_zero_point_kJ_mol": -4.1, "entropy_at_298_K_J_mol_K": -164.8, "parting": ["Al–C 2.13 Å, order 0.67", "H–O 1.19 Å, order 0.46"], "forming": ["Al–O 1.86 Å, order 0.66", "H–C 1.48 Å, order 0.39"], "other_bonds_between_the_two": ["Al–H 1.80 Å, order 0.14"], "charge_on_the_first_reactants_atoms_e": -0.03, "structure_Å": "Al 0.00 0.00 0.00; C 1.49 -0.07 1.24; H 1.51 0.82 1.90; H 2.46 -0.11 0.72; H 1.44 -0.95 1.90; C 0.12 -1.55 -1.45; H -0.46 -1.74 -2.38; H -0.39 -2.18 -0.70; H 1.13 -1.94 -1.59; C -2.13 0.11 1.85; H -2.79 0.96 2.06; H -1.34 0.10 2.63; H -2.72 -0.82 1.98; O -1.61 0.20 0.55; C -0.89 1.85 -2.04; H -1.07 2.70 -1.36; H -0.61 2.24 -3.03; H -1.82 1.27 -2.12; O 0.17 1.05 -1.52; H 0.13 -0.11 -1.79"}], "lowest_complexes_found": [{"what": "the reactants' complex", "enthalpy_over_the_free_reactants_at_298_K_kJ_mol": {"ωB97M-V": -82.6, "PW6B95-D3(BJ)": -79.9, "PBE0-D3(BJ)": -80.5, "r²SCAN-D4": -84.8, "range": "4.9 kJ/mol, 6% of their mean size", "signs": "agree"}, "entropy_at_298_K_J_mol_K": -159.5, "parting": ["Al–C 1.96 Å, order 1.05", "H–O 0.98 Å, order 0.90"], "forming": ["Al–O 1.99 Å, order 0.46", "H–C 3.55 Å, order 0.00"], "charge_on_the_first_reactants_atoms_e": -0.26}]}], "rates": {"°C": [100, 200, 300, 400], "log10_rate_constant_cm3_per_molecule_and_s": {"ωB97M-V": [-13.1, -13.4, -13.5, -13.6], "PW6B95-D3(BJ)": [-13.2, -13.5, -13.6, -13.7], "PBE0-D3(BJ)": [-11.9, -12.5, -12.8, -13.0], "r²SCAN-D4": [-10.4, -11.2, -11.8, -12.1], "CCSD(T)": [-13.3, -13.6, -13.7, -13.8], "range": [2.9, 2.4, 1.9, 1.7]}, "ωB97M-V_log10_chance_per_collision": [-3.7, -4.1, -4.3, -4.4], "ωB97M-V_limited_at_300_°C_by": "a saddle", "ωB97M-V_tunnelling_factor_at_the_highest_saddle": [1.0, 1.0, 1.0, 1.0]}, "doubts": ["Some of these results are doubtful; see the notes after them."], "notes_on_the_results": {"doubts": ["Its highest saddle lies below the free reactants in electronic energy, where transition-state theory overstates the rate. No barrier was sought on the way into the complex before it."]}, "run_times": ["search over shapes, conformers and spins, with the learned potential OrbMol-v2, 4 runs (5 to 15 atoms): 9 to 43 s each on 4 vCPUs (AMD EPYC, Intel Xeon).", "ωB97X-D3(BJ) relaxations and vibrations, and single points in four functionals, in PySCF, 2 runs (14 to 15 atoms): 233 to 750 s each on 8 vCPUs (AMD EPYC).", "ωB97X-D3(BJ) relaxations and vibrations, and single points in four functionals, in PySCF, 2 runs (5 to 6 atoms): 15 to 31 s each on 4 vCPUs (AMD EPYC).", "search for a reaction's path, with the learned potential OrbMol-v2, 2 runs (20 atoms): 374 to 516 s each on 16 vCPUs (AMD EPYC, Intel Xeon).", "ωB97X-D3(BJ) saddle search and vibrations, and single points in four functionals, in PySCF (20 atoms): 930 s on 8 vCPUs (Intel Xeon).", "ωB97X-D3(BJ) relaxation of a complex, its vibrations, and single points in four functionals, in PySCF (20 atoms): 870 s on 8 vCPUs (Intel Xeon).", "CCSD(T) in a triple-zeta basis, and MP2 in that and a quadruple-zeta one, in PySCF (20 atoms): 1,560 s on 32 vCPUs (AMD EPYC).", "CCSD(T) in a triple-zeta basis, and MP2 in that and a quadruple-zeta one, in PySCF (14 atoms): 922 s on 8 vCPUs (AMD EPYC).", "CCSD(T) in a triple-zeta basis, and MP2 in that and a quadruple-zeta one, in PySCF, 2 runs (5 to 6 atoms): 7 to 21 s each on 4 vCPUs (AMD EPYC).", "CCSD(T) in a triple-zeta basis, and MP2 in that and a quadruple-zeta one, in PySCF (15 atoms): 620 s on 16 vCPUs (AMD EPYC)."]}